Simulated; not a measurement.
{"reaction": "Si(CH2CH3)2(CH3)2 + Zn(C2H5)2 → Si(CH2CH3)3(CH3) + Zn(C2H5)(CH3)", "what": "Exchange of ligands in the gas: CH3 on Si changes places with C2H5 on the Zn of Zn(C2H5)2.", "about": "One reaction of two uncharged molecules in the gas. The first is a precursor for atomic layer or chemical vapour deposition, a fragment of one or the product of its earlier exchanges, and the other a co-reactant, etchant, by-product or radical that it may meet. Such reactions run where doses overlap, and are only analogues of those on a surface. The reaction was listed by rule, so the same pair may react faster in another way, and its molecules may never have been made. Each is taken as a monomer, though some, such as BH3 and many of Al's, dimerise. Formulas show which atoms are joined, and no multiple bonds.", "method": {"program": "PySCF 2.15.1, in Gaussian basis sets with density fitting. Elements beyond Kr have scalar-relativistic core potentials, and lighter ones no relativity.", "search": "The learned potential OrbMol-v2 searched each molecule's shapes, conformers and spins. It sought the path from random guesses with the bonds half made, and by drawing the free molecules together, and followed each saddle down on both sides. Isomers of one complex are taken to interconvert freely.", "structures": "The lowest few forms of each molecule and the lowest path's saddles were relaxed in ωB97X-D3(BJ), in def2-TZVP with def2-SVP on C and H. So were that path's intermediates, and the reactants' complex and the deepest one where the potential binds them by over 34 kJ/mol, in one whole spin. That functional also gave the harmonic vibrations (by finite differences), the dipoles, the Mayer bond orders and the Hirshfeld charges, whose free atoms are spherical, spin-restricted Hartree–Fock ones.", "energies": "Single points on those structures in def2-TZVPD, with no counterpoise correction. ωB97M-V is the main method, and each molecule has the spin that is lowest in it. Open shells are unrestricted, and so is a singlet saddle, pair's complex or molecule with a partly filled d shell, where ωB97X-D3(BJ) finds that lower. Those states were tested for stability only in that functional, from which the others start. The d⁰ molecules of Cr, Ru and Os were tested too, unless a doubt says otherwise, but are taken as open shells only where all four functionals prefer that by 8 kJ/mol or more, since exact exchange favours it. Other singlet molecules are restricted and untested. r²SCAN has no exact exchange, and usually puts barriers too low. Spin–orbit coupling is left out, but for the levels of free O, OH and halogen atoms, which are from separate first-order PBE0 runs in our DFT code.", "CCSD(T)": "On restricted Hartree–Fock orbitals with a frozen core, in def2-TZVPP, plus MP2's change on going to def2-QZVPP. It isn't extrapolated to a complete basis. Transition metals' outer s and p shells, and the d shells of Ga to Br and In to I, are correlated in these valence bases with no counterpoise correction, which overbinds their saddles and complexes (by up to 26 kJ/mol, or 39%, in a few tests in MP2).", "thermal_terms": "Ideal gases at 1 bar, of rigid rotors with unscaled harmonic vibrations, each in one conformer. The entropy of modes under about 100 cm⁻¹ is damped by Grimme's formula. All the methods share these terms.", "rates": "Transition-state theory from the free reactants over each saddle, with Eckart's tunnelling. That is in series with their meeting, as hard spheres 5 Å across, and with the products' parting, by detailed balance with such a meeting (or for a single product, with its falling apart at kT/h). They're forward rates, in the limit of high pressure, with any complex in a steady state. An error of 10 kJ/mol changes one eightfold at 300 °C. The shared entropies' error can be tenfold too, and isn't in the spread."}, "known_errors": ["Against measurements on small molecules, ωB97M-V missed three of our five marks. Its reaction enthalpies are off by 7 kJ/mol on average (8%) in 27 cases with no transition metal, which passed, and by 20 (24%) in 14 with one, which missed. Its 16 rates of abstraction are off threefold on average, which passed. Its 12 other rates are off twentyfold, and their changes between like cases by 106%, which missed. The worst are its only two of transition metals: Ti(NMe2)4 with NH3 is ten million times too slow, for no known reason, and Fe(CO)4 with H2, which changes spin, 20,000 times too fast. Its 20 activation energies are off by 7 kJ/mol (42%), which missed. In that order CCSD(T), which lacks that Ti case, is off by 6%, 16%, elevenfold, eightfold and 21%. Four more cases have no calculated rate. Nearly all the rates are of silanes and germanes, and none is of Mo, W, Ru, Rh or Ir, nor of an exchange between centres, a silylation, an addition to an oxo or a transfer of O.", "In 47 random cases with a rate, most of them small, a separate search from other random starts gave one over ten times higher in 1 (2%), by 300,000 times, and over ten times lower in 2.", "DFT refines only the potential's lowest saddle for a stage, unless that fails. "], "molecules": {"Si(CH2CH3)2(CH3)2": {"spin": "singlet", "reacting_bonds": ["Si–C 1.88 Å, order 1.14"], "charges_e": ["Si +0.38"], "dipole_D": 0.06, "symmetry_number": 2}, "Zn(C2H5)2": {"spin": "singlet", "reacting_bonds": ["Zn–C 1.96 Å, order 0.97"], "charges_e": ["Zn +0.48"], "dipole_D": 0.13, "symmetry_number": 2}, "Si(CH2CH3)3(CH3)": {"spin": "singlet", "reacting_bonds": ["Si–C 1.88 Å, order 1.08"], "charges_e": ["Si +0.37"], "dipole_D": 0.06, "symmetry_number": 1}, "Zn(C2H5)(CH3)": {"spin": "singlet", "reacting_bonds": ["Zn–C 1.94 Å, order 1.01"], "charges_e": ["Zn +0.48"], "dipole_D": 0.09, "symmetry_number": 1}}, "reaction_enthalpy_at_298_K_kJ_mol": {"ωB97M-V": -10.4, "PW6B95-D3(BJ)": -9.0, "PBE0-D3(BJ)": -9.1, "r²SCAN-D4": -8.1, "CCSD(T)": -8.1, "range": "2.3 kJ/mol, 26% of their mean size", "signs": "agree"}, "of_which_zero_point_kJ_mol": -0.4, "reaction_entropy_at_298_K_J_mol_K": -0.4, "ωB97M-V_reaction_free_energy_at_1_bar_kJ_mol": {"100 °C": -10.0, "200 °C": -9.7, "300 °C": -9.3, "400 °C": -8.9}, "paths": [{"whole_spin": "singlet", "tries": 224, "path": "The lowest found. A lower one may exist.", "stages": [{"saddle_between": "the reactants' complex and the products' complex, by descents on the potential, whose saddle is like this one", "imaginary_mode_cm-1": "255i", "enthalpy_over_the_free_reactants_at_298_K_kJ_mol": {"ωB97M-V": 209.0, "PW6B95-D3(BJ)": 202.0, "PBE0-D3(BJ)": 204.9, "r²SCAN-D4": 196.5, "range": "12.5 kJ/mol, 6% of their mean size", "signs": "agree"}, "of_which_zero_point_kJ_mol": 6.1, "entropy_at_298_K_J_mol_K": -217.7, "parting": ["Si–C 2.39 Å, order 0.42", "Zn–C 2.10 Å, order 0.56"], "forming": ["Si–C 2.43 Å, order 0.41", "Zn–C 2.09 Å, order 0.64"], "other_bonds_between_the_two": ["Si–Zn 2.48 Å, order 0.29"], "charge_on_the_first_reactants_atoms_e": -0.05, "structure_Å": "C 0.00 0.00 0.00; H 0.83 -0.44 0.58; H -0.68 0.47 0.72; H -0.55 -0.84 -0.46; C 0.50 0.99 -1.06; H -0.36 1.49 -1.55; H 1.01 0.44 -1.86; Si 1.72 2.31 -0.42; C 3.38 1.53 -0.05; H 3.61 1.62 1.02; H 3.36 0.46 -0.31; H 4.21 1.99 -0.61; C 2.51 4.56 -0.27; H 3.27 4.02 0.30; H 1.98 5.23 0.43; H 3.09 5.19 -0.97; C 0.86 2.78 1.21; H 1.52 3.41 1.83; H 0.72 1.85 1.78; C -0.49 3.48 1.01; H -0.98 3.72 1.97; H -1.19 2.85 0.44; H -0.38 4.42 0.45; Zn 1.25 4.24 -1.90; C -0.16 5.33 -2.72; H -0.31 6.26 -2.14; H 0.17 5.65 -3.73; C -1.49 4.57 -2.84; H -1.38 3.65 -3.44; H -2.29 5.17 -3.32; H -1.87 4.26 -1.85; C 2.21 2.58 -2.78; H 2.81 1.72 -2.47; H 2.98 3.33 -3.06; C 1.37 2.21 -4.01; H 0.91 3.09 -4.48; H 0.56 1.52 -3.76; H 1.99 1.71 -4.79"}]}], "rates": {"°C": [100, 200, 300, 400], "log10_rate_constant_cm3_per_molecule_and_s": {"ωB97M-V": [-47.0, -40.6, -36.4, -33.4], "PW6B95-D3(BJ)": [-46.0, -39.9, -35.8, -32.9], "PBE0-D3(BJ)": [-46.4, -40.2, -36.1, -33.1], "r²SCAN-D4": [-45.3, -39.2, -35.3, -32.5], "range": [1.7, 1.4, 1.1, 0.9]}, "ωB97M-V_log10_chance_per_collision": [-37.5, -31.1, -27.0, -24.0], "ωB97M-V_limited_at_300_°C_by": "a saddle", "ωB97M-V_tunnelling_factor_at_the_highest_saddle": [1.0, 1.0, 1.0, 1.0]}, "run_times": ["search over shapes, conformers and spins, with the learned potential OrbMol-v2, 3 runs (12 to 23 atoms): 16 to 81 s each on 4 vCPUs (AMD EPYC, Intel Xeon).", "ωB97X-D3(BJ) relaxations and vibrations, and single points in four functionals, in PySCF, 3 runs (15 to 26 atoms): 303 to 1,551 s each on 8 vCPUs (AMD EPYC).", "search over shapes, conformers and spins, with the learned potential OrbMol-v2 (26 atoms): 132 s on 16 vCPUs (AMD EPYC).", "ωB97X-D3(BJ) relaxations and vibrations, and single points in four functionals, in PySCF (12 atoms): 303 s on 4 vCPUs (Intel Xeon).", "search for a reaction's path, with the learned potential OrbMol-v2, 2 runs (38 atoms): 1,401 to 2,273 s each on 16 vCPUs (AMD EPYC, Intel Xeon).", "ωB97X-D3(BJ) saddle search and vibrations, and single points in four functionals, in PySCF (38 atoms): 6,795 s on 16 vCPUs (Intel Xeon).", "CCSD(T) in a triple-zeta basis, and MP2 in that and a quadruple-zeta one, in PySCF, 2 runs (23 to 26 atoms): 2,400 to 5,791 s each on 32 vCPUs (AMD EPYC).", "CCSD(T) in a triple-zeta basis, and MP2 in that and a quadruple-zeta one, in PySCF (15 atoms): 1,568 s on 16 vCPUs (AMD EPYC).", "CCSD(T) in a triple-zeta basis, and MP2 in that and a quadruple-zeta one, in PySCF (12 atoms): 575 s on 8 vCPUs (AMD EPYC)."]}